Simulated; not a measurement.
{"material": "Fd-3m NdPt₂(100) on Fdd2 Ba₃P₄(110)", "family": "metals on semiconductors and insulators", "design": {"substrate": "Ba3P4", "film": "NdPt2", "fit": 1}, "method": "One abrupt interface between two stoichiometric slabs in vacuum, at 0 K, with the film strained to the substrate. Indices are on the axes of each space group's standard setting. Each crystal was relaxed beforehand in r²SCAN+rVV10 in VASP. The learned potential PET-MAD ranked its faces and endings, and with D3 chose the arrangement, and but for magnetic metals and some other magnets set the film's thinning and inner displacements and each slab's far face, which DFT holds as they are. r²SCAN+rVV10 in our DFT code (PAW, 480 eV, dipole correction) relaxed up to 6 Å on each side of the interface, and the same atoms of each slab alone, for up to three pairs of endings. The values are those of the pair with the highest work of separation less the cost of its two cuts, which is the potential's less what the bare slabs gain in DFT. That pair's bare film is then compared, by its shape, with a table, made once beforehand, of the substrates that this library's calculations relaxed for the same cut of its face. Here the most like of them lies clearly above the lowest in a cell that tiles this one, of those with no more paired anions. So the film is also started from that lowest slab, strained to fit, and relaxed and run in the same way as the search's. It ends 0.08 J/m² lower, so the work of separation, the film's bare levels and the dipole are that film's. Band edges are those of the unstrained bulk crystals in HSE06, plus any spin–orbit shift, lined up by the atoms' potentials in each slab's middle, and followed to the interface along any field there. The spin–orbit shifts of Ba₃P₄ are from r²SCAN in VASP.", "check_against_measurements": {"summary": "The barriers were compared with published measurements on 249 pairs, whatever face was measured and with a pair's two barriers related by its measured gap, and were 0.45 eV off for electrons and 0.53 for holes (root mean square), with the largest misses on wide gaps. Their differences between two substrates under one metal beat predicting none, though for electrons only narrowly without the gaps of over 5 eV, but those between two metals on one substrate didn't: they were 0.44 eV off against 0.38, though 70% of those measured at 0.2 eV or more had the right sign. The works were compared with those of 62 pairs, mostly from liquid drops on ceramics or glass and then raised by 28% (the median by which the solid metals' calculated surface energies exceed their liquids' measured surface tensions), and were 0.76 J/m² too high on average, most of all on nitrides, SiC and diamond, and their differences were worse than predicting none (1.04 against 0.54 J/m²). The dipole is unchecked. Where two metals' barriers were calculated to differ by 0.65 eV or more, the measured difference was typically a third of that, so a ranking of metals is the calculation's, and may not hold in real contacts. The 25 electron barriers that were calculated at 0.6 eV or less, with 1.5 eV or more for holes, were 0.5 eV too low on average. About a fifth of the library was added after this comparison: most of its magnets, ordered alloys and semimetals, every crystal of over 24 atoms, and those with Pr, Nd or a noble gas. Eleven electron barriers with those metals, seven of them Cr's, were then 0.77 eV off, or 0.43 without Cr on BN, which was 2.2 eV too low. Three more were stopped unfinished.", "properties": {"electron barrier": {"bar": "missed, with an error in a change of substrate of 0.63 eV, against a bar of 0.40 and 1.31 for predicting no change", "least_change_taken_as_resolved": "0.65 eV"}, "hole barrier": {"bar": "missed, with an error in a change of substrate of 0.80 eV, against a bar of 0.40 and 1.71 for predicting no change", "least_change_taken_as_resolved": "0.8 eV"}}, "failed": {"a barrier's change between two metals on one substrate": "an error of 0.44 eV, against a bar of 0.40 and 0.38 for predicting no change", "work of separation": "an error in a change of 1.04 J/m², against a bar of 0.45 and 0.54 for predicting no change"}}, "known_limit": "Against measurements of liquid metals on crystals with a gap, this method's works of separation did worse than predicting no change. They are those of ideal, clean faces, and can be many times the measured ones, above all on diamond, SiC and nitrides. Our DFT code often warns that a k-mesh, which is shifted off Γ, lacks the crystal's symmetry. For 107 bulk crystals with that warning, the HSE06 gaps were within 0.1 eV of VASP's. Its effect on the slabs is untested.", "warnings": ["The 4f electrons of Nd are held in the core, as for a trivalent atom, by pslibrary's PAW files with an added f projector that was set by agreement with VASP.", "Nothing tests how far the two crystals would react in time, or whether this interface could be grown. Other faces, endings or oxygen contents can give very different values."], "caution": "Some of these results are doubtful; see the notes after them.", "substrate": {"formula": "Ba3P4", "space_group": "Fdd2", "lattice_lengths_A": [14.824, 18.217, 6.184], "face": "(110)", "cells_in_the_ending": 1, "outer_planes_before_relaxing": "P, Ba₂ at 0.7 Å, P₃ at 1.8 Å, Ba₂ at 2.6 Å", "on_the_relaxed_bare_face": "each element's outermost atom lies at a depth of 0.0 Å for P and 0.7 Å for Ba", "hse06_gap_eV": 1.07, "r2scan_rvv10_gap_without_spin_orbit_coupling_eV": 0.64, "spin_orbit_coupling_included": true, "bare_ionisation_energy_eV": 3.43, "bare_electron_affinity_eV": 2.36}, "film": {"formula": "NdPt2", "space_group": "Fd-3m", "lattice_lengths_A": [7.74, 7.74, 7.74], "face": "(100)", "cells_in_the_ending": 1, "outer_planes_before_relaxing": "Nd, Pt₂ at 1.0 Å, Nd at 1.9 Å, Pt₂ at 2.9 Å", "on_the_relaxed_bare_face": "each element's outermost atom lies at a depth of 0.0 Å for Pt and 0.6 Å for Nd", "note": "The lattice lengths are the unstrained crystal's, and the bare levels the strained film's.", "bare_work_function_eV": 3.04}, "fit": "5 cells of NdPt₂(100) on 2 of Ba₃P₄(110), with [031] along [1-10], in 145.2 Å² and 202 atoms; the film is strained by +1.1% and −4.0% in the plane and +2.2% along its normal", "values": {"electron_barrier_eV": 0.24, "hole_barrier_eV": 0.83, "work_of_separation_J_per_m2": 1.53, "shortest_distance_across_A": 2.41, "interface_dipole_eV": 0.44}, "standard_errors": {"electron_barrier_eV": 0.16, "hole_barrier_eV": 0.16, "work_of_separation_J_per_m2": 0.02, "shortest_distance_across_A": 0.07, "interface_dipole_eV": 0.48}, "definitions": {"electron_barrier_eV": "The substrate's conduction edge less the Fermi level.", "hole_barrier_eV": "The Fermi level less the substrate's valence edge.", "work_of_separation_J_per_m2": "The energy to part the interface into two relaxed slabs, with the film still strained.", "shortest_distance_across_A": "The shortest distance between an atom of the substrate and one of the film.", "interface_dipole_eV": "How far joining raises the film's levels against the substrate's, from where a common vacuum level puts them.", "standard_errors": "Rough allowances for tied endings or joined cells, a field in a slab, charge in r²SCAN's bands or a semimetal's gap on the k-mesh. They aren't statistical, and leave out the method's own error."}, "search": ["the learned potential PET-MAD, with D3's dispersion, relaxed 64 placings of 3 pairs of endings, and has a work of separation of 1.53 J/m² for this one, against its own bare slabs", "Ba₃P₄ ends, before relaxing and in one cell of its face, in P, Ba₂ at 0.7 Å, P₃ at 1.8 Å, Ba₂ at 2.6 Å", "NdPt₂ ends, before relaxing and in one cell of its face, in Nd, Pt₂ at 1.0 Å, Nd at 1.9 Å, Pt₂ at 2.9 Å", "the potential has no spin, and was given La in place of Nd"], "other_endings": ["with NdPt₂ ending in Pt, Nd at 1.0 Å, Pt₂ at 1.9 Å, Nd at 2.9 Å (the cut goes through a plane of Pt₂, and leaves it partly filled, with Pt), the search's own cells rank 0.09 J/m² behind in the same DFT, and that pair was taken no further", "with NdPt₂ ending in Pt₂, Nd at 1.0 Å, Pt₂ at 1.9 Å, Nd at 2.9 Å, the search's own cells rank 0.10 J/m² behind in the same DFT, and that pair was taken no further", "another pair of endings ties with the first, in this ranking or in the potential's alone, so its values could have come first"], "bonding": "shortest distance across 2.41 Å (Pt–P, the film's atom first); contacts within 1.17 times their covalent radii and 0.7 Å of both atoms' shortest: Pt–P 2.8 per nm² at 2.41–2.55 Å, Nd–P 6.9 per nm² at 2.68–3.15 Å, Pt–Ba 4.8 per nm² at 3.05–3.89 Å, Nd–Ba 2.1 per nm² at 3.40–4.11 Å", "structure": {"cell_A": [[0.0, 11.743, 0.0], [-12.368, 0.0, 0.0], [0.0, 0.0, 48.0]], "symbols": "P Ba Ba P P P Ba Ba P P P Ba Ba P P Ba Ba P P P Ba Ba P P P Ba Ba P P Ba Ba P P P Ba Ba P P P Ba Ba P P Ba Ba P P P Ba Ba P P P Ba Ba P P Ba Ba P P P Ba Ba P P P Ba Ba P P Ba Ba P P P Ba Ba P P P Ba Ba P P Ba Ba P P P Ba Ba P P P Ba Ba P P Ba Ba P P P Ba Ba P P P Ba Ba P Pt Pt Nd Pt Pt Nd Pt Pt Nd Pt Pt Nd Pt Pt Nd Pt Pt Nd Pt Pt Nd Pt Pt Nd Pt Pt Nd Pt Pt Nd Pt Pt Nd Pt Pt Nd Pt Pt Nd Pt Pt Nd Pt Pt Nd Pt Pt Nd Pt Pt Nd Pt Pt Nd Pt Pt Nd Pt Pt Nd Pt Pt Nd Pt Pt Nd Pt Pt Nd Pt Pt Nd Pt Pt Nd Pt Pt Nd Pt Pt Nd Pt Pt Nd Pt Pt Nd Pt Pt Nd", "substrate_atoms": 112, "positions_from_the_learned_potential_A": [[-5.89, 8.52, 6.66], [-6.05, 11.53, 7.37], [-4.65, 5.77, 7.38], [-4.55, 8.86, 8.36], [-1.38, 4.76, 8.34], [-0.06, 2.97, 8.29], [-3.09, 2.47, 9.54], [-1.51, 8.11, 9.18], [-0.03, 1.51, 10.08], [-1.48, 11.54, 10.02], [-4.65, 7.47, 10.21], [-4.59, 10.56, 11.16], [-6.14, 4.65, 11.26], [-6.05, 7.81, 11.91], [-2.96, 3.84, 12.38], [-3.04, 7.02, 13.01], [-1.49, 1.05, 13.14], [-1.58, 4.17, 14.09], [-4.51, 0.13, 14.13], [-3.13, 10.13, 14.16], [-6.18, 9.36, 15.02], [-4.63, 3.48, 15.02], [-3.13, 8.58, 15.88], [-4.51, 6.84, 15.9], [-1.58, 2.8, 15.95], [-1.49, 5.92, 16.9], [-3.04, 11.69, 17.02], [-2.96, 3.13, 17.66], [-6.05, 10.9, 18.13], [-6.13, 2.34, 18.76], [-4.58, 8.11, 18.88], [-4.68, 11.23, 19.84], [-1.42, 7.19, 19.88], [-0.04, 5.45, 19.91], [-3.09, 4.68, 20.77], [-1.54, 10.55, 20.77], [-0.04, 3.91, 21.62], [-1.42, 2.16, 21.65], [-4.68, 9.87, 21.7], [-4.58, 1.24, 22.65], [-6.13, 7.02, 22.77], [-6.05, 10.2, 23.41], [-2.91, 6.28, 23.94], [-3.21, 9.46, 24.61], [-1.56, 3.52, 24.62], [-1.44, 6.77, 25.58], [-4.78, 2.49, 26.04], [-3.34, 0.82, 25.83], [-6.41, 0.14, 27.92], [-4.45, 6.0, 26.63], [-3.25, 11.11, 27.54], [-4.63, 9.26, 27.62], [-1.35, 5.41, 27.36], [-1.56, 8.48, 28.5], [-2.56, 2.75, 28.3], [-3.81, 5.31, 29.91], [-12.07, 8.52, 6.66], [-12.23, 11.53, 7.37], [-10.83, 5.77, 7.38], [-10.74, 8.86, 8.36], [-7.56, 4.76, 8.34], [-6.25, 2.97, 8.29], [-9.27, 2.47, 9.54], [-7.7, 8.11, 9.18], [-6.21, 1.51, 10.08], [-7.67, 11.54, 10.02], [-10.83, 7.47, 10.21], [-10.77, 10.56, 11.16], [-12.33, 4.65, 11.26], [-12.24, 7.81, 11.91], [-9.15, 3.84, 12.38], [-9.22, 7.02, 13.01], [-7.68, 1.05, 13.14], [-7.77, 4.17, 14.09], [-10.69, 0.13, 14.13], [-9.31, 10.13, 14.16], [-12.36, 9.36, 15.02], [-10.82, 3.48, 15.02], [-9.31, 8.58, 15.88], [-10.69, 6.84, 15.9], [-7.77, 2.8, 15.95], [-7.68, 5.92, 16.9], [-9.22, 11.69, 17.02], [-9.15, 3.13, 17.66], [-12.24, 10.9, 18.13], [-12.31, 2.34, 18.76], [-10.77, 8.11, 18.88], [-10.86, 11.23, 19.84], [-7.6, 7.19, 19.88], [-6.22, 5.45, 19.91], [-9.27, 4.68, 20.77], [-7.73, 10.55, 20.77], [-6.22, 3.91, 21.62], [-7.6, 2.16, 21.65], [-10.86, 9.87, 21.7], [-10.77, 1.24, 22.65], [-12.31, 7.02, 22.77], [-12.24, 10.2, 23.41], [-9.16, 6.22, 23.79], [-9.18, 9.5, 24.52], [-7.71, 3.31, 24.64], [-7.77, 6.78, 25.42], [-10.94, 2.47, 25.74], [-9.43, 0.81, 25.87], [-0.2, 11.58, 26.15], [-10.68, 5.82, 26.55], [-9.56, 11.0, 27.5], [-10.91, 9.24, 27.42], [-7.53, 5.3, 26.98], [-8.14, 8.08, 28.38], [-10.19, 2.29, 28.79], [-9.73, 5.55, 29.83], [-4.84, 8.84, 41.34], [-3.6, 11.27, 41.34], [-5.45, 1.83, 41.07], [-5.48, 10.65, 39.44], [-7.92, 0.06, 39.43], [-2.98, 0.66, 38.63], [-6.08, 0.66, 37.47], [-7.31, 10.04, 37.49], [-4.22, 10.05, 36.51], [-6.68, 2.42, 35.47], [-4.21, 1.24, 35.51], [-6.67, 11.26, 34.52], [-4.88, 8.89, 33.52], [-3.65, 11.24, 33.53], [-5.77, 1.91, 32.19], [-5.55, 10.76, 31.51], [-8.07, 11.7, 31.38], [-3.07, 0.19, 30.52], [-9.78, 11.19, 41.34], [-8.55, 1.88, 41.34], [-10.4, 4.18, 41.07], [-10.42, 1.26, 39.44], [-0.5, 2.41, 39.43], [-7.93, 3.0, 38.63], [-11.03, 3.0, 37.47], [-12.26, 0.64, 37.49], [-9.17, 0.66, 36.51], [-11.63, 4.75, 35.46], [-9.15, 3.58, 35.49], [-11.66, 1.91, 34.53], [-9.76, 11.2, 33.56], [-8.51, 1.78, 33.5], [-10.12, 4.01, 32.32], [-10.57, 1.17, 31.66], [-0.55, 2.39, 31.25], [-6.8, 4.35, 29.38], [-7.31, 4.14, 41.34], [-6.07, 6.58, 41.34], [-7.92, 8.88, 41.07], [-7.95, 5.96, 39.44], [-10.39, 7.1, 39.43], [-5.45, 7.7, 38.63], [-8.56, 7.7, 37.47], [-9.78, 5.34, 37.49], [-6.7, 5.35, 36.51], [-9.17, 9.45, 35.52], [-6.68, 8.32, 35.55], [-9.2, 6.52, 34.49], [-7.31, 4.2, 33.49], [-6.2, 6.61, 33.56], [-7.97, 8.93, 32.46], [-7.81, 6.14, 31.37], [-10.36, 7.24, 31.39], [-5.07, 8.09, 30.37], [-12.26, 6.49, 41.34], [-11.02, 8.92, 41.34], [-0.5, 11.23, 41.07], [-0.53, 8.31, 39.44], [-2.97, 9.45, 39.43], [-10.4, 10.05, 38.63], [-1.14, 10.05, 37.47], [-2.36, 7.69, 37.49], [-11.64, 7.7, 36.51], [-1.73, 0.11, 35.46], [-11.65, 10.62, 35.5], [-1.73, 8.86, 34.61], [-12.16, 6.45, 33.41], [-10.98, 8.85, 33.49], [-0.51, 11.24, 32.64], [-0.49, 8.33, 31.54], [-2.9, 9.37, 31.67], [-10.59, 10.26, 30.29], [-2.36, 1.79, 41.34], [-1.12, 4.23, 41.34], [-2.98, 6.53, 41.07], [-3.0, 3.61, 39.44], [-5.45, 4.76, 39.43], [-0.51, 5.35, 38.63], [-3.61, 5.35, 37.47], [-4.84, 2.99, 37.49], [-1.75, 3.0, 36.51], [-4.22, 7.08, 35.46], [-1.73, 5.89, 35.46], [-4.23, 4.07, 34.49], [-2.44, 1.83, 33.39], [-1.07, 4.12, 33.38], [-2.87, 6.5, 32.59], [-3.05, 3.5, 31.37], [-5.37, 4.93, 31.7], [-0.43, 5.3, 30.37]], "relaxed_positions_A": [[-5.89, 8.52, 6.66], [-6.05, 11.53, 7.37], [-4.65, 5.77, 7.38], [-4.55, 8.86, 8.36], [-1.38, 4.76, 8.34], [-0.06, 2.97, 8.29], [-3.09, 2.47, 9.54], [-1.51, 8.11, 9.18], [-0.03, 1.51, 10.08], [-1.48, 11.54, 10.02], [-4.65, 7.47, 10.21], [-4.59, 10.56, 11.16], [-6.14, 4.65, 11.26], [-6.05, 7.81, 11.91], [-2.96, 3.84, 12.38], [-3.04, 7.02, 13.01], [-1.49, 1.05, 13.14], [-1.58, 4.17, 14.09], [-4.51, 0.13, 14.13], [-3.13, 10.13, 14.16], [-6.18, 9.36, 15.02], [-4.63, 3.48, 15.02], [-3.13, 8.58, 15.88], [-4.51, 6.84, 15.9], [-1.58, 2.8, 15.95], [-1.49, 5.92, 16.9], [-3.04, 11.69, 17.02], [-2.96, 3.13, 17.66], [-6.05, 10.9, 18.13], [-6.13, 2.34, 18.76], [-4.58, 8.11, 18.88], [-4.68, 11.23, 19.84], [-1.42, 7.19, 19.88], [-0.04, 5.45, 19.91], [-3.09, 4.68, 20.77], [-1.54, 10.55, 20.77], [-0.04, 3.91, 21.62], [-1.42, 2.16, 21.65], [-4.68, 9.87, 21.7], [-4.58, 1.24, 22.65], [-6.13, 7.02, 22.77], [-6.05, 10.2, 23.41], [-2.88, 6.29, 23.95], [-3.25, 9.44, 24.68], [-1.54, 3.49, 24.65], [-1.4, 6.75, 25.58], [-4.73, 2.45, 25.98], [-3.3, 0.77, 25.88], [-6.4, 0.15, 27.89], [-4.45, 5.97, 26.66], [-3.27, 11.1, 27.64], [-4.64, 9.22, 27.67], [-1.32, 5.4, 27.39], [-1.57, 8.44, 28.54], [-2.57, 2.78, 28.32], [-3.89, 5.32, 29.92], [-12.07, 8.52, 6.66], [-12.23, 11.53, 7.37], [-10.83, 5.77, 7.38], [-10.74, 8.86, 8.36], [-7.56, 4.76, 8.34], [-6.25, 2.97, 8.29], [-9.27, 2.47, 9.54], [-7.7, 8.11, 9.18], [-6.21, 1.51, 10.08], [-7.67, 11.54, 10.02], [-10.83, 7.47, 10.21], [-10.77, 10.56, 11.16], [-12.33, 4.65, 11.26], [-12.24, 7.81, 11.91], [-9.15, 3.84, 12.38], [-9.22, 7.02, 13.01], [-7.68, 1.05, 13.14], [-7.77, 4.17, 14.09], [-10.69, 0.13, 14.13], [-9.31, 10.13, 14.16], [-12.36, 9.36, 15.02], [-10.82, 3.48, 15.02], [-9.31, 8.58, 15.88], [-10.69, 6.84, 15.9], [-7.77, 2.8, 15.95], [-7.68, 5.92, 16.9], [-9.22, 11.69, 17.02], [-9.15, 3.13, 17.66], [-12.24, 10.9, 18.13], [-12.31, 2.34, 18.76], [-10.77, 8.11, 18.88], [-10.86, 11.23, 19.84], [-7.6, 7.19, 19.88], [-6.22, 5.45, 19.91], [-9.27, 4.68, 20.77], [-7.73, 10.55, 20.77], [-6.22, 3.91, 21.62], [-7.6, 2.16, 21.65], [-10.86, 9.87, 21.7], [-10.77, 1.24, 22.65], [-12.31, 7.02, 22.77], [-12.24, 10.2, 23.41], [-9.11, 6.24, 23.79], [-9.16, 9.5, 24.58], [-7.72, 3.29, 24.65], [-7.73, 6.79, 25.44], [-10.94, 2.44, 25.74], [-9.43, 0.79, 25.89], [-0.18, 11.53, 26.2], [-10.66, 5.79, 26.58], [-9.53, 10.98, 27.55], [-10.91, 9.22, 27.5], [-7.5, 5.26, 26.99], [-8.14, 8.03, 28.46], [-10.24, 2.28, 28.83], [-9.76, 5.49, 29.88], [-4.85, 8.85, 41.21], [-3.61, 11.29, 41.2], [-5.47, 1.84, 40.94], [-5.49, 10.67, 39.31], [-7.94, 0.07, 39.3], [-3.0, 0.67, 38.5], [-6.1, 0.67, 37.34], [-7.33, 10.05, 37.35], [-4.24, 10.06, 36.38], [-6.7, 2.43, 35.4], [-4.23, 1.25, 35.43], [-6.68, 11.26, 34.43], [-4.88, 8.89, 33.46], [-3.65, 11.24, 33.5], [-5.79, 1.94, 32.23], [-5.58, 10.76, 31.51], [-8.07, 11.7, 31.4], [-3.11, 0.33, 30.62], [-9.8, 11.2, 41.21], [-8.56, 1.89, 41.2], [-10.41, 4.19, 40.94], [-10.44, 1.27, 39.31], [-0.52, 2.42, 39.3], [-7.94, 3.02, 38.5], [-11.05, 3.02, 37.34], [-12.27, 0.65, 37.35], [-9.19, 0.67, 36.38], [-11.65, 4.77, 35.38], [-9.19, 3.58, 35.4], [-11.68, 1.88, 34.45], [-9.77, 11.2, 33.5], [-8.54, 1.79, 33.43], [-10.16, 4.07, 32.34], [-10.6, 1.2, 31.65], [-0.58, 2.37, 31.29], [-6.84, 4.31, 29.41], [-7.33, 4.16, 41.21], [-6.09, 6.59, 41.2], [-7.94, 8.89, 40.94], [-7.97, 5.97, 39.31], [-10.41, 7.12, 39.3], [-5.47, 7.71, 38.5], [-8.57, 7.72, 37.34], [-9.8, 5.35, 37.35], [-6.71, 5.37, 36.38], [-9.19, 9.47, 35.44], [-6.69, 8.34, 35.46], [-9.22, 6.54, 34.42], [-7.35, 4.22, 33.48], [-6.2, 6.61, 33.53], [-7.97, 8.92, 32.47], [-7.82, 6.12, 31.42], [-10.34, 7.31, 31.36], [-5.08, 8.06, 30.4], [-12.27, 6.5, 41.21], [-11.03, 8.94, 41.2], [-0.52, 11.24, 40.94], [-0.54, 8.32, 39.31], [-2.99, 9.47, 39.3], [-10.42, 10.06, 38.5], [-1.15, 10.06, 37.34], [-2.38, 7.7, 37.35], [-11.66, 7.71, 36.38], [-1.75, 0.11, 35.39], [-11.66, 10.63, 35.42], [-1.74, 8.88, 34.48], [-12.19, 6.45, 33.34], [-11.0, 8.86, 33.45], [-0.51, 11.25, 32.57], [-0.52, 8.33, 31.54], [-2.91, 9.41, 31.63], [-10.56, 10.15, 30.34], [-2.38, 1.81, 41.21], [-1.14, 4.24, 41.2], [-2.99, 6.54, 40.94], [-3.02, 3.62, 39.31], [-5.46, 4.77, 39.3], [-0.52, 5.37, 38.5], [-3.62, 5.37, 37.34], [-4.85, 3.0, 37.35], [-1.76, 3.02, 36.38], [-4.22, 7.1, 35.38], [-1.74, 5.93, 35.37], [-4.23, 4.11, 34.42], [-2.45, 1.84, 33.37], [-1.1, 4.14, 33.35], [-2.92, 6.49, 32.49], [-3.03, 3.56, 31.38], [-5.42, 4.87, 31.72], [-0.42, 5.3, 30.41]], "largest_force_eV_per_A": 0.05}, "notes_on_the_results": {"warnings": ["The joined cell has rearranged, moving an atom of Ba in Ba₃P₄ by 1.4 Å and an atom of Nd in NdPt₂ by 2.0 Å, and another search could end elsewhere.", "The crystals have begun to react or mix, and the values include that. These atoms have lost at least half of their shortest bonds to their own crystal, and are bonded to the other: 2 P of Ba₃P₄ (from P to Nd), 2 P of Ba₃P₄ (from P to Pt) and 1 Nd of NdPt₂ (from Pt to P).", "Alone, the slab of NdPt₂ has rearranged, moving an atom of Nd by 3.9 Å. Its bare levels are that slab's, and the work is measured against it.", "The joined cell is the search's own, and wasn't started again from the lower bare film, so it may not be the lowest. A lower one would have a higher work, and could have another line-up and dipole.", "The comparison with measurements had each search's own bare slabs and joined cell, so it doesn't test a work that is found this way."]}, "run_times": ["structure search with the learned potential PET-MAD and D3 (202 atoms): 668 s on 16 vCPUs (AMD EPYC).", "r²SCAN+rVV10 potentials and edges of a bulk crystal in our DFT code (14 atoms): 18 s on 16 vCPUs (Intel Xeon).", "HSE06 band edges of a bulk crystal in our DFT code (14 atoms): 19 s on 16 vCPUs (AMD EPYC).", "r²SCAN+rVV10 relaxation of a slab in our DFT code, 7 runs (90 to 202 atoms): 164 to 2,323 s each on 16 vCPUs (Intel Xeon).", "r²SCAN+rVV10 single point of a slab in our DFT code, 3 runs (202 atoms): 387 to 769 s each on 60 vCPUs (AMD EPYC, Intel Xeon).", "r²SCAN+rVV10 single point of a slab in our DFT code, 4 runs (90 to 112 atoms): 147 to 445 s each on 16 vCPUs (AMD EPYC, Intel Xeon).", "r²SCAN+rVV10 relaxation of the film that starts from the table's slab in our DFT code (90 atoms): 294 s on 16 vCPUs (Intel Xeon).", "r²SCAN+rVV10 single point of the film that starts from the table's slab in our DFT code (90 atoms): 645 s on 16 vCPUs (Intel Xeon).", "HSE06 band edges of Ba₃P₄, at listed points and over the zone, in our DFT code (14 atoms): 31 s on 16 vCPUs (AMD EPYC)."]}